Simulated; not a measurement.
{"material": "R-3 YI₃(0001) on R-3m SrUO₄(01-12)", "family": "junctions of semiconductors and insulators", "design": {"substrate": "SrUO4", "film": "YI3", "fit": 1}, "method": "One abrupt interface between two stoichiometric slabs in vacuum, at 0 K, with the film strained to the substrate. Indices are on the axes of each space group's standard setting. Each crystal was relaxed beforehand in r²SCAN+rVV10 in VASP. The learned potential PET-MAD ranked its faces and endings, and with D3 chose the arrangement, and but for magnetic metals and some other magnets set the film's thinning and inner displacements and each slab's far face, which DFT holds as they are. r²SCAN+rVV10 in our DFT code (PAW, 480 eV, dipole correction) relaxed up to 6 Å on each side of the interface, and the same atoms of each slab alone, for up to three pairs of endings. The values are those of the pair with the highest work of separation less the cost of its two cuts, which is the potential's less what the bare slabs gain in DFT. Band edges are those of the unstrained bulk crystals in HSE06, plus any spin–orbit shift from r²SCAN in VASP, lined up by the atoms' potentials in each slab's middle, and followed to the interface along any field there.", "check_against_measurements": {"summary": "The valence offsets were compared with published measurements on 103 pairs, whatever face was measured, and the conduction offsets on 40, many of them derived from measured gaps. They were 0.91 and 0.93 eV off (root mean square). Half of the valence offsets were within 0.38 eV, but 19 missed by over 1 eV, and the worst by 3.9 eV. Sorted afterwards, those with a face that is said to be made neutral by a partly filled plane, or with a warning of a field, did no better than predicting no change, and those with a gap of over 6 eV were about 1.2 eV off. The work and the dipole are unchecked. About a fifth of the library was added after this comparison: most of its magnets, ordered alloys and semimetals, every crystal of over 24 atoms, and those with Pr, Nd or a noble gas.", "properties": {"valence offset": {"bar": "missed, with a mean error in a change of 0.92 eV, against a bar of 0.35 and 1.76 for predicting no change", "least_change_taken_as_resolved": "0.95 eV"}, "conduction offset": {"bar": "missed, with a mean error in a change of 0.70 eV, against a bar of 0.35 and 1.42 for predicting no change", "least_change_taken_as_resolved": "0.95 eV"}}}, "known_limit": "Our DFT code often warns that a k-mesh, which is shifted off Γ, lacks the crystal's symmetry. For 107 bulk crystals with that warning, the HSE06 gaps were within 0.1 eV of VASP's. Its effect on the slabs is untested.", "warnings": ["Nothing tests how far the two crystals would react in time, or whether this interface could be grown. Other faces, endings or oxygen contents can give very different values."], "substrate": {"formula": "SrUO4", "space_group": "R-3m", "lattice_lengths_A": [3.905, 3.905, 18.553], "face": "(01-12)", "cells_in_the_ending": 1, "outer_planes_before_relaxing": "O₂, SrU at 0.9 Å, O₂ at 1.7 Å", "on_the_relaxed_bare_face": "each element's outermost atom lies at a depth of 0.0 Å for O, 0.8 Å for Sr and 1.0 Å for U", "hse06_gap_eV": 3.36, "r2scan_rvv10_gap_without_spin_orbit_coupling_eV": 2.35, "spin_orbit_coupling_included": true, "bare_ionisation_energy_eV": 6.97, "bare_electron_affinity_eV": 3.61}, "film": {"formula": "YI3", "space_group": "R-3", "lattice_lengths_A": [7.508, 7.508, 20.867], "face": "(0001)", "cells_in_the_ending": 1, "outer_planes_before_relaxing": "I₃, Y₂ at 1.8 Å", "on_the_relaxed_bare_face": "each element's outermost atom lies at a depth of 0.0 Å for I and 1.7 Å for Y", "note": "The lattice lengths are the unstrained crystal's, and the bare levels the strained film's.", "hse06_gap_eV": 3.38, "r2scan_rvv10_gap_without_spin_orbit_coupling_eV": 3.11, "spin_orbit_coupling_included": true, "bare_ionisation_energy_eV": 6.72, "bare_electron_affinity_eV": 3.34}, "fit": "1 cell of YI₃(0001) on 2 of SrUO₄(01-12), with [1-210] along [20-2-1], in 51.4 Å² and 96 atoms; the film is strained by +4.0% and +1.2% in the plane and −1.3% along its normal", "values": {"valence_offset_eV": 0.05, "conduction_offset_eV": 0.07, "work_of_separation_J_per_m2": 0.25, "shortest_distance_across_A": 3.23, "interface_dipole_eV": -0.2, "alignment": "between types I and II, as the two valence edges are nearly level"}, "standard_errors": {}, "definitions": {"valence_offset_eV": "The film's valence edge less the substrate's.", "conduction_offset_eV": "The film's conduction edge less the substrate's.", "work_of_separation_J_per_m2": "The energy to part the interface into two relaxed slabs, with the film still strained.", "shortest_distance_across_A": "The shortest distance between an atom of the substrate and one of the film.", "interface_dipole_eV": "How far joining raises the film's levels against the substrate's, from where a common vacuum level puts them."}, "search": ["the learned potential PET-MAD, with D3's dispersion, relaxed 32 placings, and has a work of separation of 0.24 J/m² for this one", "SrUO₄ ends, before relaxing and in one cell of its face, in O₂, SrU at 0.9 Å, O₂ at 1.7 Å", "YI₃ ends, before relaxing and in one cell of its face, in I₃, Y₂ at 1.8 Å"], "other_endings": [], "bonding": "shortest distance across 3.23 Å (I–O, the film's atom first); contacts within 1.17 times their covalent radii and 0.7 Å of both atoms' shortest: I–Sr 3.9 per nm² at 3.83–3.86 Å", "structure": {"cell_A": [[3.905, 6.583, 0.0], [-3.905, 6.583, 0.0], [0.0, 0.0, 51.2]], "symbols": "O O Sr U O O O O Sr U O O O O Sr U O O O O Sr U O O O O Sr U O O O O Sr U O O O O Sr U O O O O Sr U O O O O Sr U O O O O Sr U O O O O Sr U O O O O Sr U O O I I I Y Y I I I I I I Y Y I I I I I I Y Y I I I", "substrate_atoms": 72, "positions_from_the_learned_potential_A": [[-1.8, 9.83, 6.71], [0.01, 12.35, 6.81], [-1.92, 7.29, 7.5], [0.0, 4.01, 7.64], [0.07, 2.14, 8.26], [1.93, 4.96, 8.5], [-0.02, 10.89, 9.88], [-1.94, 7.07, 10.06], [0.0, 1.93, 10.76], [1.95, 5.23, 10.75], [1.95, 3.39, 11.43], [-0.0, 6.09, 11.64], [1.95, 5.55, 13.04], [-0.0, 8.25, 13.25], [-1.95, 9.69, 13.93], [0.0, 6.4, 13.93], [0.0, 4.55, 14.6], [-1.95, 7.24, 14.82], [0.0, 0.13, 16.21], [-1.95, 9.41, 16.43], [-0.0, 4.27, 17.1], [-1.95, 7.56, 17.1], [1.95, 5.7, 17.78], [0.0, 1.82, 18.0], [-1.96, 7.86, 19.41], [0.05, 10.59, 19.6], [1.96, 5.47, 20.29], [0.03, 2.15, 20.27], [0.0, 0.32, 21.02], [-1.85, 9.61, 21.15], [0.09, 2.48, 22.56], [1.76, 5.25, 22.75], [3.83, 6.66, 23.58], [1.91, 3.39, 23.44], [-1.96, 8.18, 24.23], [-0.3, 4.13, 24.42], [-1.8, 3.25, 6.71], [0.01, 5.77, 6.81], [1.98, 7.29, 7.5], [0.0, 10.59, 7.64], [0.07, 8.72, 8.26], [-1.98, 4.96, 8.5], [-0.02, 4.31, 9.88], [1.96, 7.07, 10.06], [0.0, 8.51, 10.76], [-1.95, 5.23, 10.75], [-1.96, 3.39, 11.43], [0.0, 12.67, 11.64], [-1.95, 5.55, 13.04], [-0.0, 1.67, 13.25], [1.95, 9.69, 13.93], [0.0, 12.98, 13.93], [0.0, 11.13, 14.6], [1.95, 7.24, 14.82], [0.0, 6.71, 16.21], [1.95, 9.41, 16.43], [-0.0, 10.85, 17.1], [1.95, 7.56, 17.1], [-1.95, 5.7, 17.78], [0.0, 8.4, 18.0], [1.95, 7.86, 19.42], [0.05, 4.0, 19.6], [-1.93, 5.46, 20.31], [0.03, 8.76, 20.29], [-0.01, 6.94, 21.05], [2.03, 9.62, 21.15], [0.12, 9.13, 22.65], [-2.09, 5.22, 22.82], [-0.07, 6.71, 23.6], [-1.92, 3.34, 23.42], [1.98, 8.15, 24.25], [-0.51, 10.82, 24.49], [-0.59, 7.75, 44.49], [-0.33, 12.04, 44.47], [-0.33, 3.46, 44.47], [-1.73, 5.54, 42.75], [-1.73, 9.97, 42.74], [-2.85, 7.75, 40.99], [0.79, 10.05, 41.02], [0.78, 5.45, 41.02], [-0.6, 12.14, 37.6], [-0.38, 3.27, 37.58], [-0.37, 7.83, 37.58], [-1.76, 9.93, 35.87], [2.15, 7.76, 35.85], [0.99, 5.55, 34.12], [-3.14, 7.84, 34.14], [0.76, 9.86, 34.14], [-0.63, 3.39, 30.72], [-0.43, 7.68, 30.71], [-0.42, 12.24, 30.71], [2.09, 7.76, 29.01], [-1.81, 5.59, 28.98], [0.95, 9.96, 27.29], [0.69, 5.71, 27.24], [-3.23, 7.64, 27.26]], "relaxed_positions_A": [[-1.8, 9.83, 6.71], [0.01, 12.35, 6.81], [-1.92, 7.29, 7.5], [0.0, 4.01, 7.64], [0.07, 2.14, 8.26], [1.93, 4.96, 8.5], [-0.02, 10.89, 9.88], [-1.94, 7.07, 10.06], [0.0, 1.93, 10.76], [1.95, 5.23, 10.75], [1.95, 3.39, 11.43], [0.0, 6.09, 11.64], [1.95, 5.55, 13.04], [0.0, 8.25, 13.25], [-1.95, 9.69, 13.93], [0.0, 6.4, 13.93], [0.0, 4.55, 14.6], [-1.95, 7.24, 14.82], [0.0, 0.13, 16.21], [-1.95, 9.41, 16.43], [0.0, 4.27, 17.1], [-1.95, 7.56, 17.1], [1.95, 5.7, 17.78], [0.0, 1.82, 18.0], [-1.95, 7.87, 19.4], [0.01, 10.58, 19.6], [1.95, 5.45, 20.29], [0.01, 2.14, 20.28], [-0.01, 0.3, 21.0], [-1.94, 9.61, 21.15], [0.02, 2.46, 22.54], [1.84, 5.23, 22.77], [3.84, 6.64, 23.57], [1.95, 3.35, 23.4], [-1.95, 8.16, 24.19], [-0.25, 4.09, 24.38], [-1.8, 3.25, 6.71], [0.01, 5.77, 6.81], [1.98, 7.29, 7.5], [0.0, 10.59, 7.64], [0.07, 8.72, 8.26], [-1.98, 4.96, 8.5], [-0.02, 4.31, 9.88], [1.96, 7.07, 10.06], [0.0, 8.51, 10.76], [-1.95, 5.23, 10.75], [-1.96, 3.39, 11.43], [0.0, 12.67, 11.64], [-1.95, 5.55, 13.04], [0.0, 1.67, 13.25], [1.95, 9.69, 13.93], [0.0, 12.98, 13.93], [0.0, 11.13, 14.6], [1.95, 7.24, 14.82], [0.0, 6.71, 16.21], [1.95, 9.41, 16.43], [0.0, 10.85, 17.1], [1.95, 7.56, 17.1], [-1.95, 5.7, 17.78], [0.0, 8.4, 18.0], [1.95, 7.87, 19.4], [0.01, 3.99, 19.6], [-1.95, 5.45, 20.29], [0.01, 8.73, 20.28], [-0.01, 6.89, 21.01], [1.97, 9.61, 21.15], [0.03, 9.06, 22.55], [-2.04, 5.21, 22.8], [-0.05, 6.65, 23.57], [-1.94, 3.34, 23.41], [1.94, 8.15, 24.21], [-0.29, 10.72, 24.37], [-0.59, 7.77, 44.45], [-0.33, 12.06, 44.44], [-0.32, 3.48, 44.44], [-1.72, 5.55, 42.72], [-1.72, 9.98, 42.71], [-2.84, 7.76, 40.96], [0.79, 10.07, 40.98], [0.79, 5.47, 40.98], [-0.59, 12.16, 37.56], [-0.38, 3.28, 37.55], [-0.37, 7.85, 37.54], [-1.76, 9.94, 35.84], [2.15, 7.78, 35.82], [0.99, 5.56, 34.09], [-3.13, 7.86, 34.1], [0.76, 9.87, 34.11], [-0.61, 3.39, 30.69], [-0.42, 7.68, 30.67], [-0.39, 12.23, 30.67], [2.11, 7.76, 28.98], [-1.79, 5.58, 28.94], [0.99, 9.95, 27.24], [0.73, 5.71, 27.2], [-3.21, 7.65, 27.22]], "largest_force_eV_per_A": 0.018}, "run_times": ["structure search with the learned potential PET-MAD and D3 (96 atoms): 194 s on 16 vCPUs (AMD EPYC).", "r²SCAN+rVV10 potentials and edges of a bulk crystal in our DFT code (6 atoms): 7 s on 16 vCPUs (Intel Xeon).", "HSE06 band edges of a bulk crystal in our DFT code (6 atoms): 26 s on 16 vCPUs (AMD EPYC).", "r²SCAN+rVV10 potentials and edges of a bulk crystal in our DFT code (8 atoms): 7 s on 16 vCPUs (AMD EPYC).", "HSE06 band edges of a bulk crystal in our DFT code (8 atoms): 19 s on 16 vCPUs (Intel Xeon).", "r²SCAN+rVV10 relaxation of a slab in our DFT code, 3 runs (72 to 96 atoms): 1,783 to 6,660 s each on 16 vCPUs (AMD EPYC, Intel Xeon).", "r²SCAN+rVV10 single point of a slab in our DFT code, 2 runs (72 to 96 atoms): 170 to 822 s each on 16 vCPUs (AMD EPYC, Intel Xeon).", "r²SCAN+rVV10 relaxation of a slab in our DFT code (24 atoms): 50 s on 16 vCPUs (Intel Xeon).", "r²SCAN+rVV10 single point of a slab in our DFT code (24 atoms): 35 s on 16 vCPUs (Intel Xeon)."]}